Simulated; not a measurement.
{"material": "P2₁/c SrNb₂O₆(101) on P6₃mc CdSe(10-10)", "family": "junctions of semiconductors and insulators", "design": {"substrate": "CdSe", "film": "SrNb2O6", "fit": 1}, "method": "One abrupt interface between two stoichiometric slabs in vacuum, at 0 K, with the film strained to the substrate. Indices are on the axes of each space group's standard setting. Each crystal was relaxed beforehand in r²SCAN+rVV10 in VASP. The learned potential PET-MAD ranked its faces and endings, and with D3 chose the arrangement, and but for magnetic metals and some other magnets set the film's thinning and inner displacements and each slab's far face, which DFT holds as they are. r²SCAN+rVV10 in our DFT code (PAW, 480 eV, dipole correction) relaxed up to 6 Å on each side of the interface, and the same atoms of each slab alone, for up to three pairs of endings. The values are those of the pair with the highest work of separation less the cost of its two cuts, which is the potential's less what the bare slabs gain in DFT. Band edges are those of the unstrained bulk crystals in HSE06, plus any spin–orbit shift from r²SCAN in VASP, lined up by the atoms' potentials in each slab's middle, and followed to the interface along any field there.", "check_against_measurements": {"summary": "The valence offsets were compared with published measurements on 103 pairs, whatever face was measured, and the conduction offsets on 40, many of them derived from measured gaps. They were 0.91 and 0.93 eV off (root mean square). Half of the valence offsets were within 0.38 eV, but 19 missed by over 1 eV, and the worst by 3.9 eV. Sorted afterwards, those with a face that is said to be made neutral by a partly filled plane, or with a warning of a field, did no better than predicting no change, and those with a gap of over 6 eV were about 1.2 eV off. The work and the dipole are unchecked. About a fifth of the library was added after this comparison: most of its magnets, ordered alloys and semimetals, every crystal of over 24 atoms, and those with Pr, Nd or a noble gas.", "properties": {"valence offset": {"bar": "missed, with a mean error in a change of 0.92 eV, against a bar of 0.35 and 1.76 for predicting no change", "least_change_taken_as_resolved": "0.95 eV"}, "conduction offset": {"bar": "missed, with a mean error in a change of 0.70 eV, against a bar of 0.35 and 1.42 for predicting no change", "least_change_taken_as_resolved": "0.95 eV"}}}, "warnings": ["Only those faces of SrNb₂O₆ that have small cells were tried, so it may have one of lower energy.", "Nothing tests how far the two crystals would react in time, or whether this interface could be grown. Other faces, endings or oxygen contents can give very different values."], "caution": "Some of these results are doubtful; see the notes after them.", "substrate": {"formula": "CdSe", "space_group": "P6_3mc", "lattice_lengths_A": [4.328, 4.328, 7.049], "face": "(10-10)", "cells_in_the_ending": 1, "outer_planes_before_relaxing": "CdSe, CdSe at 1.2 Å", "on_the_relaxed_bare_face": "each element's outermost atom lies at a depth of 0.0 Å for Se and 0.8 Å for Cd", "hse06_gap_eV": 1.46, "r2scan_rvv10_gap_without_spin_orbit_coupling_eV": 1.08, "spin_orbit_coupling_included": true, "bare_ionisation_energy_eV": 6.23, "bare_electron_affinity_eV": 4.77}, "film": {"formula": "SrNb2O6", "space_group": "P2_1/c", "lattice_lengths_A": [7.688, 5.586, 11.003], "face": "(101)", "cells_in_the_ending": 1, "outer_planes_before_relaxing": "O, O₂ at 0.6 Å, Nb₂O₂ at 1.0 Å, SrO at 1.5 Å (the cut goes through a plane of O₂, and leaves it partly filled, with O)", "on_the_relaxed_bare_face": "each element's outermost atom lies at a depth of 0.0 Å for O, 1.4 Å for Sr and 1.5 Å for Nb", "note": "The lattice lengths are the unstrained crystal's, and the bare levels the strained film's.", "hse06_gap_eV": 4.51, "r2scan_rvv10_gap_without_spin_orbit_coupling_eV": 3.51, "spin_orbit_coupling_included": true, "bare_ionisation_energy_eV": 8.46, "bare_electron_affinity_eV": 3.95}, "fit": "2 cells of SrNb₂O₆(101) on 5 of CdSe(10-10), with [010] along [2-423], in 152.5 Å² and 336 atoms; the film is strained by +1.5% and −0.1% in the plane and −0.3% along its normal", "values": {"valence_offset_eV": -2.67, "conduction_offset_eV": 0.38, "work_of_separation_J_per_m2": 0.49, "shortest_distance_across_A": 2.26, "interface_dipole_eV": -0.45, "alignment": "straddling (type I), with the lower conduction edge in CdSe and the higher valence edge in CdSe"}, "standard_errors": {}, "definitions": {"valence_offset_eV": "The film's valence edge less the substrate's.", "conduction_offset_eV": "The film's conduction edge less the substrate's.", "work_of_separation_J_per_m2": "The energy to part the interface into two relaxed slabs, with the film still strained.", "shortest_distance_across_A": "The shortest distance between an atom of the substrate and one of the film.", "interface_dipole_eV": "How far joining raises the film's levels against the substrate's, from where a common vacuum level puts them."}, "search": ["the learned potential PET-MAD, with D3's dispersion, relaxed 32 placings, and has a work of separation of 0.47 J/m² for this one", "CdSe ends, before relaxing and in one cell of its face, in CdSe, CdSe at 1.2 Å", "SrNb₂O₆ ends, before relaxing and in one cell of its face, in O, O₂ at 0.6 Å, Nb₂O₂ at 1.0 Å, SrO at 1.5 Å (the cut goes through a plane of O₂, and leaves it partly filled, with O)"], "other_endings": [], "bonding": "shortest distance across 2.26 Å (O–Cd, the film's atom first); contacts within 1.17 times their covalent radii and 0.7 Å of both atoms' shortest: O–Cd 2.6 per nm² at 2.26–2.38 Å, Nb–Se 0.7 per nm² at 2.77 Å, Sr–Se 2.0 per nm² at 3.32–3.64 Å", "structure": {"cell_A": [[-8.657, 7.049, 0.0], [-4.328, -14.097, 0.0], [0.0, 0.0, 53.76]], "symbols": "Cd Se Cd Se Cd Se Cd Se Cd Se Cd Se Cd Se Cd Se Cd Se Cd Se Cd Se Cd Se Cd Se Cd Se Cd Se Cd Se Cd Se Cd Se Cd Se Cd Se Cd Se Cd Se Cd Se Cd Se Cd Se Cd Se Cd Se Cd Se Cd Se Cd Se Cd Se Cd Se Cd Se Cd Se Cd Se Cd Se Cd Se Cd Se Cd Se Cd Se Cd Se Cd Se Cd Se Cd Se Cd Se Cd Se Cd Se Cd Se Cd Se Cd Se Cd Se Cd Se Cd Se Cd Se Cd Se Cd Se Cd Se Cd Se Cd Se Cd Se O O O O Nb O Nb Sr O O Sr Nb O Nb O O O O O O O O Nb O Nb Sr O O Sr Nb O Nb O O O O O O O O Nb O Nb Sr O O Sr Nb O Nb O O O O O O O O Nb O Nb Sr O O Sr Nb O Nb O O O O O O O O Nb O Nb Sr O O Sr Nb O Nb O O O O O O O O Nb O Nb Sr O O Sr Nb O Nb O O O O O O O O Nb O Nb Sr O O Sr Nb O Nb O O O O O O O O Nb O Nb Sr O O Sr Nb O Nb O O O O O O O O Nb O Nb Sr O O Sr Nb O Nb O O O O O O O O Nb O Nb Sr O O Sr Nb O Nb O O O O O O O O Nb O Nb Sr O O Sr Nb O Nb O O O O O O O O Nb O Nb Sr O O Sr Nb O Nb O O O O", "substrate_atoms": 120, "positions_from_the_learned_potential_A": [[-6.49, -0.51, 7.41], [-6.49, -2.89, 6.57], [-8.66, -3.52, 7.92], [-8.66, -6.24, 8.04], [-4.33, -0.05, 10.56], [-4.33, -2.7, 10.47], [-6.49, -3.53, 11.75], [-6.49, -6.18, 11.75], [-6.49, -0.0, 14.25], [-6.49, -2.65, 14.25], [-8.66, -3.53, 15.5], [-8.66, -6.18, 15.5], [-4.33, -0.0, 18.0], [-4.33, -2.65, 18.0], [-6.49, -3.53, 19.25], [-6.49, -6.18, 19.25], [-6.49, -0.0, 21.75], [-6.49, -2.65, 21.75], [-8.65, -3.51, 23.0], [-8.66, -6.16, 22.94], [-4.36, 0.15, 25.88], [-4.22, -2.53, 25.49], [-6.31, -3.8, 26.29], [-6.62, -6.29, 26.85], [-10.82, -7.56, 7.41], [-6.49, 4.15, 6.57], [-8.66, 3.52, 7.92], [-8.66, 0.8, 8.04], [-8.66, -7.09, 10.56], [-8.66, -9.74, 10.47], [-6.49, 3.52, 11.75], [-6.49, 0.87, 11.75], [-10.82, -7.05, 14.25], [-6.49, 4.39, 14.25], [-8.66, 3.52, 15.5], [-8.66, 0.87, 15.5], [-8.66, -7.05, 18.0], [-8.66, -9.7, 18.0], [-6.49, 3.52, 19.25], [-6.49, 0.87, 19.25], [-10.82, -7.05, 21.75], [-6.49, 4.39, 21.75], [-8.66, 3.36, 22.91], [-8.67, 0.74, 23.14], [-8.63, -7.07, 25.43], [-8.61, -9.7, 25.18], [-6.45, 3.66, 26.43], [-6.51, 1.12, 27.04], [-2.16, -0.51, 7.41], [-2.16, -2.89, 6.57], [-4.33, -3.52, 7.92], [-4.33, -6.24, 8.04], [-8.66, 7.0, 10.56], [-8.66, 4.35, 10.47], [-2.16, -3.53, 11.75], [-2.16, -6.18, 11.75], [-2.16, -0.0, 14.25], [-2.16, -2.65, 14.25], [-4.33, -3.53, 15.5], [-4.33, -6.18, 15.5], [-8.66, 7.05, 18.0], [-8.66, 4.39, 18.0], [-2.16, -3.53, 19.25], [-2.16, -6.18, 19.25], [-2.16, -0.0, 21.75], [-2.16, -2.65, 21.75], [-4.32, -3.45, 23.01], [-4.35, -6.12, 22.93], [-8.66, 6.96, 25.27], [-8.73, 4.32, 25.38], [-2.15, -3.84, 26.49], [-2.47, -6.36, 26.83], [-6.49, -7.56, 7.41], [-6.49, -9.94, 6.57], [-4.33, 3.52, 7.92], [-4.33, 0.8, 8.04], [-4.33, -7.09, 10.56], [-4.33, -9.74, 10.47], [-6.49, -10.57, 11.75], [-2.16, 0.87, 11.75], [-6.49, -7.05, 14.25], [-6.49, -9.7, 14.25], [-4.33, 3.52, 15.5], [-4.33, 0.87, 15.5], [-4.33, -7.05, 18.0], [-4.33, -9.7, 18.0], [-6.49, -10.57, 19.25], [-2.16, 0.87, 19.25], [-6.49, -7.05, 21.75], [-6.49, -9.7, 21.75], [-4.34, 3.33, 22.81], [-4.33, 0.74, 23.12], [-4.55, -6.97, 25.39], [-4.33, -9.67, 25.59], [-6.54, -11.0, 26.1], [-1.94, 0.63, 26.78], [-10.82, -0.51, 7.41], [-10.82, -2.89, 6.57], [-4.33, -10.57, 7.92], [-4.33, -13.29, 8.04], [-8.66, -0.05, 10.56], [-8.66, -2.7, 10.47], [-10.82, -3.53, 11.75], [-10.82, -6.18, 11.75], [-10.82, -0.0, 14.25], [-10.82, -2.65, 14.25], [-4.33, -10.57, 15.5], [-4.33, -13.23, 15.5], [-8.66, -0.0, 18.0], [-8.66, -2.65, 18.0], [-10.82, -3.53, 19.25], [-10.82, -6.18, 19.25], [-10.82, -0.0, 21.75], [-10.82, -2.65, 21.75], [-4.32, -10.48, 23.05], [-4.32, -13.14, 22.88], [-8.69, 0.03, 25.83], [-8.57, -2.68, 25.48], [-10.77, -3.67, 26.55], [-10.86, -6.3, 26.63], [-3.41, 1.89, 47.19], [-8.82, -2.17, 46.76], [-3.87, -2.45, 46.36], [-10.64, -5.9, 46.25], [-3.62, 0.97, 45.74], [-7.77, -5.48, 46.14], [-5.9, -5.68, 45.67], [-6.28, -2.0, 45.76], [-5.44, 0.38, 45.67], [-2.23, -0.35, 45.49], [-4.22, -13.2, 45.26], [-9.4, -5.63, 45.03], [-10.1, -3.71, 44.68], [-7.14, 1.31, 44.96], [-5.67, -4.16, 44.64], [-3.25, 2.25, 44.45], [-9.05, -7.4, 44.33], [-7.29, -0.58, 44.03], [-4.29, -1.91, 43.77], [-11.0, -5.93, 43.53], [-8.2, -4.87, 43.25], [-5.82, 1.74, 43.15], [-4.51, -3.9, 42.86], [-9.86, -9.55, 42.92], [-10.65, -7.66, 42.83], [-7.14, -7.18, 42.5], [-9.08, -2.2, 42.42], [-6.22, -3.09, 42.22], [-5.42, -0.57, 42.05], [-5.55, 2.99, 41.83], [-7.83, 6.15, 41.74], [-7.93, -3.81, 41.76], [-9.45, -7.12, 41.5], [-7.86, 0.2, 41.4], [-3.01, -0.47, 41.13], [-9.8, -4.37, 40.81], [-7.41, -5.32, 40.7], [-5.54, 1.36, 40.38], [-9.36, -9.88, 40.11], [-7.76, -2.57, 40.01], [-9.29, -5.91, 39.78], [-5.05, -1.74, 39.74], [-3.02, -2.13, 39.72], [-3.17, 1.47, 39.45], [-11.0, -6.55, 39.25], [-8.13, -7.46, 39.13], [-10.15, -2.63, 38.93], [-6.57, -2.06, 38.67], [-7.35, -0.15, 38.64], [-4.1, -12.78, 38.6], [-2.75, -0.86, 38.37], [-8.87, -4.88, 38.27], [-6.18, -3.81, 38.0], [-4.31, 2.87, 37.68], [-10.05, -9.08, 37.57], [-8.19, -2.39, 37.25], [-5.49, -1.33, 36.98], [-11.61, -5.35, 36.88], [-1.6, -0.47, 36.65], [-7.01, -6.05, 36.61], [-7.79, -4.14, 36.58], [-4.22, -3.58, 36.32], [-6.23, 1.26, 36.12], [-3.36, 0.35, 36.0], [-11.18, -7.68, 35.81], [-11.34, -4.07, 35.53], [-9.32, -4.46, 35.51], [-5.07, -0.3, 35.47], [-6.6, -3.64, 35.24], [-5.01, 3.68, 35.14], [-8.82, -7.57, 34.87], [-6.95, -0.89, 34.55], [-4.57, -1.84, 34.44], [-11.35, -5.73, 34.12], [-6.54, -6.35, 33.85], [-4.89, 0.92, 33.74], [-6.46, -2.41, 33.51], [-6.52, 5.28, 33.45], [-8.85, -9.24, 33.51], [-8.98, -5.55, 33.22], [-8.17, -3.09, 32.99], [-5.32, -4.02, 32.83], [-7.23, 0.92, 32.7], [-3.69, 1.48, 32.42], [-4.57, 3.31, 32.46], [-9.91, -2.28, 32.29], [-8.56, -7.83, 32.22], [-6.11, -1.35, 32.04], [-3.25, -0.29, 31.8], [-10.08, -4.29, 31.36], [-7.12, -5.67, 31.17], [-5.26, 1.1, 30.94], [-11.19, -8.43, 30.64], [-8.71, -1.98, 30.6], [-7.41, -7.64, 30.61], [-4.16, -2.64, 30.75], [-4.78, -0.69, 30.37], [-1.38, 0.06, 30.04], [-11.96, -6.0, 29.66], [-8.92, -6.72, 29.53], [-8.22, -4.21, 29.48], [-8.13, -0.63, 29.47], [-6.31, -1.12, 29.29], [-10.62, -7.46, 29.17], [-3.58, -0.51, 29.09], [-10.66, -3.62, 28.8], [-5.53, -3.82, 28.53], [-10.36, -8.93, 28.14], [-7.73, 5.41, 47.19], [-4.49, -5.69, 46.76], [-8.19, 1.08, 46.36], [-6.31, -9.42, 46.25], [-7.95, 4.5, 45.74], [-3.44, -9.01, 46.14], [-10.23, -2.16, 45.67], [-1.95, -5.53, 45.76], [-1.12, -3.14, 45.67], [-6.56, 3.17, 45.49], [-8.55, -9.68, 45.26], [-5.07, -9.16, 45.03], [-5.77, -7.23, 44.68], [-2.81, -2.21, 44.96], [-10.0, -0.64, 44.64], [-7.58, 5.78, 44.45], [-4.72, -10.92, 44.33], [-2.96, -4.1, 44.03], [-8.62, 1.61, 43.77], [-6.68, -9.45, 43.53], [-3.88, -8.4, 43.25], [-1.49, -1.79, 43.15], [-8.84, -0.38, 42.86], [-5.54, -13.07, 42.92], [-6.32, -11.18, 42.83], [-11.47, -3.65, 42.5], [-4.75, -5.73, 42.42], [-10.55, 0.44, 42.22], [-9.75, 2.95, 42.05], [-1.22, -0.53, 41.83], [-3.5, 2.63, 41.74], [-3.6, -7.33, 41.76], [-5.12, -10.64, 41.5], [-3.53, -3.32, 41.4], [-7.34, 3.05, 41.13], [-5.47, -7.89, 40.81], [-3.09, -8.84, 40.7], [-1.21, -2.16, 40.38], [-5.03, -13.41, 40.11], [-3.44, -6.09, 40.01], [-4.97, -9.43, 39.78], [-9.37, 1.78, 39.74], [-7.34, 1.4, 39.72], [-7.5, 5.0, 39.45], [-6.67, -10.08, 39.25], [-3.8, -10.99, 39.13], [-5.82, -6.15, 38.93], [-2.24, -5.58, 38.67], [-3.02, -3.67, 38.64], [-8.43, -9.26, 38.6], [-7.08, 2.67, 38.37], [-4.54, -8.4, 38.27], [-10.51, -0.29, 38.0], [-8.64, 6.4, 37.68], [-5.72, -12.6, 37.57], [-3.86, -5.92, 37.25], [-9.82, 2.2, 36.98], [-7.28, -8.87, 36.88], [-5.93, 3.05, 36.65], [-11.34, -2.53, 36.61], [-3.46, -7.67, 36.58], [-8.54, -0.06, 36.32], [-1.9, -2.27, 36.12], [-7.69, 3.87, 36.0], [-6.86, -11.2, 35.81], [-7.01, -7.6, 35.53], [-4.99, -7.99, 35.51], [-9.4, 3.23, 35.47], [-2.27, -7.16, 35.24], [-0.68, 0.16, 35.14], [-4.49, -11.09, 34.87], [-2.62, -4.41, 34.55], [-8.89, 1.69, 34.44], [-7.02, -9.26, 34.12], [-10.84, -2.9, 33.79], [-9.16, 4.41, 33.72], [-2.09, -5.92, 33.48], [-6.5, -12.32, 33.5], [-4.48, -12.74, 33.44], [-4.58, -9.18, 33.22], [-3.83, -6.61, 33.03], [-9.64, -0.46, 32.79], [-2.82, -2.55, 32.83], [-8.03, 4.97, 32.35], [-0.14, -0.19, 32.35], [-5.53, -5.84, 32.4], [-4.2, -11.53, 32.05], [-1.81, -4.87, 31.97], [-7.69, 3.21, 31.62], [-5.79, -7.81, 31.6], [-2.84, -9.19, 31.19], [-0.97, -2.32, 30.95], [-6.91, -11.88, 30.75], [-4.42, -5.67, 30.5], [-11.65, -4.17, 30.25], [-8.6, 1.04, 30.26], [-9.26, 2.98, 30.19], [-5.82, 3.28, 29.85], [-8.15, -9.46, 30.39], [-4.7, -10.43, 29.52], [-4.0, -7.95, 29.39], [-4.12, -4.08, 29.61], [-2.27, -4.03, 29.05], [-6.68, -10.4, 29.56], [-8.17, 3.4, 28.87], [-6.37, -8.36, 29.16], [-8.97, -1.1, 28.0], [-7.56, -10.94, 28.12]], "relaxed_positions_A": [[-6.49, -0.51, 7.41], [-6.49, -2.89, 6.57], [-8.66, -3.52, 7.92], [-8.66, -6.24, 8.04], [-4.33, -0.05, 10.56], [-4.33, -2.7, 10.47], [-6.49, -3.53, 11.75], [-6.49, -6.18, 11.75], [-6.49, -0.0, 14.25], [-6.49, -2.65, 14.25], [-8.66, -3.53, 15.5], [-8.66, -6.18, 15.5], [-4.33, -0.0, 18.0], [-4.33, -2.65, 18.0], [-6.49, -3.53, 19.25], [-6.49, -6.18, 19.25], [-6.49, -0.0, 21.75], [-6.49, -2.65, 21.75], [-8.66, -3.51, 22.99], [-8.66, -6.16, 22.95], [-4.38, 0.15, 25.86], [-4.22, -2.53, 25.48], [-6.3, -3.81, 26.28], [-6.64, -6.29, 26.86], [-10.82, -7.56, 7.41], [-6.49, 4.15, 6.57], [-8.66, 3.52, 7.92], [-8.66, 0.8, 8.04], [-8.66, -7.09, 10.56], [-8.66, -9.74, 10.47], [-6.49, 3.52, 11.75], [-6.49, 0.87, 11.75], [-10.82, -7.05, 14.25], [-6.49, 4.39, 14.25], [-8.66, 3.52, 15.5], [-8.66, 0.87, 15.5], [-8.66, -7.05, 18.0], [-8.66, -9.7, 18.0], [-6.49, 3.52, 19.25], [-6.49, 0.87, 19.25], [-10.82, -7.05, 21.75], [-6.49, 4.39, 21.75], [-8.65, 3.36, 22.9], [-8.67, 0.74, 23.14], [-8.65, -7.08, 25.42], [-8.65, -9.71, 25.19], [-6.49, 3.64, 26.47], [-6.54, 1.09, 27.05], [-2.16, -0.51, 7.41], [-2.16, -2.89, 6.57], [-4.33, -3.52, 7.92], [-4.33, -6.24, 8.04], [-8.66, 7.0, 10.56], [-8.66, 4.35, 10.47], [-2.16, -3.53, 11.75], [-2.16, -6.18, 11.75], [-2.16, -0.0, 14.25], [-2.16, -2.65, 14.25], [-4.33, -3.53, 15.5], [-4.33, -6.18, 15.5], [-8.66, 7.05, 18.0], [-8.66, 4.39, 18.0], [-2.16, -3.53, 19.25], [-2.16, -6.18, 19.25], [-2.16, -0.0, 21.75], [-2.16, -2.65, 21.75], [-4.32, -3.45, 23.0], [-4.34, -6.12, 22.93], [-8.69, 6.96, 25.28], [-8.74, 4.33, 25.38], [-2.15, -3.83, 26.5], [-2.51, -6.35, 26.87], [-6.49, -7.56, 7.41], [-6.49, -9.94, 6.57], [-4.33, 3.52, 7.92], [-4.33, 0.8, 8.04], [-4.33, -7.09, 10.56], [-4.33, -9.74, 10.47], [-6.49, -10.57, 11.75], [-2.16, 0.87, 11.75], [-6.49, -7.05, 14.25], [-6.49, -9.7, 14.25], [-4.33, 3.52, 15.5], [-4.33, 0.87, 15.5], [-4.33, -7.05, 18.0], [-4.33, -9.7, 18.0], [-6.49, -10.57, 19.25], [-2.16, 0.87, 19.25], [-6.49, -7.05, 21.75], [-6.49, -9.7, 21.75], [-4.34, 3.33, 22.8], [-4.33, 0.74, 23.12], [-4.57, -6.98, 25.39], [-4.34, -9.67, 25.57], [-6.56, -10.98, 26.08], [-1.96, 0.65, 26.79], [-10.82, -0.51, 7.41], [-10.82, -2.89, 6.57], [-4.33, -10.57, 7.92], [-4.33, -13.29, 8.04], [-8.66, -0.05, 10.56], [-8.66, -2.7, 10.47], [-10.82, -3.53, 11.75], [-10.82, -6.18, 11.75], [-10.82, -0.0, 14.25], [-10.82, -2.65, 14.25], [-4.33, -10.57, 15.5], [-4.33, -13.23, 15.5], [-8.66, -0.0, 18.0], [-8.66, -2.65, 18.0], [-10.82, -3.53, 19.25], [-10.82, -6.18, 19.25], [-10.82, -0.0, 21.75], [-10.82, -2.65, 21.75], [-4.32, -10.5, 23.03], [-4.32, -13.15, 22.89], [-8.73, 0.01, 25.83], [-8.58, -2.7, 25.49], [-10.78, -3.68, 26.56], [-10.87, -6.31, 26.67], [-3.39, 1.89, 47.2], [-8.8, -2.16, 46.76], [-3.85, -2.44, 46.37], [-10.62, -5.89, 46.26], [-3.6, 0.98, 45.74], [-7.75, -5.48, 46.14], [-5.88, -5.68, 45.68], [-6.26, -2.0, 45.77], [-5.42, 0.39, 45.68], [-2.21, -0.35, 45.49], [-4.2, -13.2, 45.27], [-9.38, -5.63, 45.03], [-10.08, -3.71, 44.68], [-7.12, 1.32, 44.96], [-5.65, -4.16, 44.64], [-3.23, 2.26, 44.45], [-9.03, -7.39, 44.33], [-7.27, -0.57, 44.04], [-4.27, -1.91, 43.78], [-10.98, -5.92, 43.54], [-8.18, -4.87, 43.26], [-5.8, 1.74, 43.15], [-4.49, -3.9, 42.87], [-9.84, -9.54, 42.93], [-10.63, -7.66, 42.84], [-7.12, -7.17, 42.51], [-9.06, -2.2, 42.42], [-6.2, -3.08, 42.23], [-5.4, -0.56, 42.05], [-5.53, 3.0, 41.83], [-7.81, 6.16, 41.75], [-7.91, -3.8, 41.77], [-9.43, -7.11, 41.51], [-7.84, 0.21, 41.41], [-2.99, -0.47, 41.14], [-9.78, -4.36, 40.82], [-7.39, -5.31, 40.71], [-5.52, 1.37, 40.39], [-9.34, -9.88, 40.12], [-7.74, -2.56, 40.02], [-9.27, -5.9, 39.79], [-5.03, -1.74, 39.75], [-3.0, -2.12, 39.73], [-3.15, 1.48, 39.45], [-10.98, -6.55, 39.26], [-8.11, -7.46, 39.13], [-10.13, -2.62, 38.94], [-6.55, -2.06, 38.68], [-7.33, -0.14, 38.65], [-4.08, -12.78, 38.61], [-2.73, -0.85, 38.38], [-8.85, -4.87, 38.28], [-6.16, -3.81, 38.01], [-4.29, 2.88, 37.68], [-10.03, -9.08, 37.58], [-8.17, -2.39, 37.26], [-5.47, -1.32, 36.99], [-11.59, -5.34, 36.88], [-1.58, -0.47, 36.66], [-6.99, -6.05, 36.62], [-7.77, -4.14, 36.59], [-4.2, -3.58, 36.32], [-6.21, 1.26, 36.13], [-3.34, 0.35, 36.0], [-11.16, -7.67, 35.81], [-11.32, -4.07, 35.54], [-9.3, -4.46, 35.52], [-5.05, -0.29, 35.48], [-6.58, -3.63, 35.24], [-4.99, 3.68, 35.15], [-8.8, -7.56, 34.88], [-6.93, -0.88, 34.55], [-4.55, -1.83, 34.45], [-11.33, -5.73, 34.12], [-6.53, -6.34, 33.87], [-4.88, 0.92, 33.76], [-6.45, -2.42, 33.51], [-6.5, 5.27, 33.46], [-8.83, -9.23, 33.5], [-8.97, -5.56, 33.21], [-8.15, -3.09, 33.0], [-5.3, -4.01, 32.84], [-7.22, 0.92, 32.7], [-3.68, 1.47, 32.41], [-4.55, 3.31, 32.47], [-9.9, -2.28, 32.29], [-8.55, -7.83, 32.22], [-6.09, -1.35, 32.04], [-3.24, -0.3, 31.81], [-10.06, -4.26, 31.37], [-7.11, -5.66, 31.2], [-5.24, 1.09, 30.96], [-11.2, -8.41, 30.66], [-8.69, -1.95, 30.62], [-7.4, -7.63, 30.6], [-4.16, -2.66, 30.74], [-4.77, -0.71, 30.37], [-1.35, 0.03, 30.03], [-11.93, -5.98, 29.7], [-8.91, -6.72, 29.56], [-8.2, -4.19, 29.48], [-8.12, -0.61, 29.45], [-6.3, -1.15, 29.3], [-10.59, -7.47, 29.17], [-3.55, -0.55, 29.1], [-10.64, -3.61, 28.82], [-5.55, -3.82, 28.54], [-10.31, -8.95, 28.17], [-7.71, 5.41, 47.2], [-4.47, -5.69, 46.76], [-8.17, 1.08, 46.37], [-6.29, -9.42, 46.26], [-7.93, 4.5, 45.74], [-3.43, -9.0, 46.14], [-10.21, -2.15, 45.68], [-1.93, -5.52, 45.77], [-1.1, -3.14, 45.68], [-6.54, 3.18, 45.49], [-8.53, -9.67, 45.27], [-5.05, -9.15, 45.03], [-5.75, -7.23, 44.68], [-2.79, -2.21, 44.96], [-9.98, -0.64, 44.64], [-7.56, 5.78, 44.45], [-4.7, -10.91, 44.33], [-2.94, -4.1, 44.04], [-8.6, 1.61, 43.78], [-6.66, -9.45, 43.54], [-3.86, -8.39, 43.26], [-1.47, -1.78, 43.15], [-8.82, -0.37, 42.87], [-5.52, -13.07, 42.93], [-6.3, -11.18, 42.84], [-11.45, -3.65, 42.51], [-4.73, -5.72, 42.42], [-10.53, 0.44, 42.23], [-9.73, 2.96, 42.05], [-1.2, -0.53, 41.83], [-3.48, 2.63, 41.75], [-3.58, -7.33, 41.77], [-5.1, -10.64, 41.51], [-3.51, -3.32, 41.41], [-7.32, 3.06, 41.14], [-5.45, -7.89, 40.82], [-3.07, -8.84, 40.71], [-1.19, -2.16, 40.39], [-5.01, -13.4, 40.12], [-3.42, -6.09, 40.02], [-4.95, -9.43, 39.79], [-9.35, 1.79, 39.75], [-7.32, 1.4, 39.73], [-7.48, 5.0, 39.45], [-6.65, -10.07, 39.26], [-3.78, -10.98, 39.13], [-5.8, -6.15, 38.94], [-2.22, -5.58, 38.68], [-3.0, -3.67, 38.65], [-8.41, -9.25, 38.61], [-7.06, 2.67, 38.38], [-4.52, -8.4, 38.28], [-10.49, -0.28, 38.01], [-8.62, 6.4, 37.68], [-5.7, -12.6, 37.58], [-3.84, -5.91, 37.26], [-9.8, 2.2, 36.99], [-7.26, -8.87, 36.88], [-5.91, 3.06, 36.66], [-11.32, -2.53, 36.62], [-3.44, -7.66, 36.59], [-8.52, -0.05, 36.32], [-1.88, -2.26, 36.13], [-7.67, 3.88, 36.0], [-6.84, -11.2, 35.81], [-6.99, -7.59, 35.54], [-4.97, -7.98, 35.52], [-9.38, 3.23, 35.48], [-2.25, -7.16, 35.24], [-0.66, 0.16, 35.15], [-4.47, -11.09, 34.88], [-2.6, -4.41, 34.55], [-8.87, 1.69, 34.45], [-7.0, -9.25, 34.12], [-10.82, -2.89, 33.82], [-9.14, 4.42, 33.74], [-2.07, -5.92, 33.47], [-6.49, -12.33, 33.5], [-4.47, -12.73, 33.44], [-4.57, -9.18, 33.22], [-3.81, -6.6, 33.04], [-9.63, -0.46, 32.8], [-2.81, -2.56, 32.83], [-8.01, 4.97, 32.35], [-0.13, -0.19, 32.37], [-5.53, -5.83, 32.4], [-4.19, -11.52, 32.06], [-1.8, -4.88, 31.97], [-7.66, 3.21, 31.63], [-5.77, -7.79, 31.61], [-2.83, -9.17, 31.22], [-0.95, -2.32, 30.97], [-6.91, -11.89, 30.76], [-4.41, -5.65, 30.52], [-11.65, -4.16, 30.25], [-8.58, 1.05, 30.25], [-9.25, 2.98, 30.17], [-5.8, 3.27, 29.87], [-8.12, -9.46, 30.43], [-4.69, -10.42, 29.54], [-3.97, -7.93, 29.4], [-4.11, -4.08, 29.59], [-2.25, -4.01, 29.05], [-6.66, -10.41, 29.57], [-8.13, 3.43, 28.89], [-6.36, -8.35, 29.17], [-9.01, -1.09, 28.02], [-7.55, -10.92, 28.14]], "largest_force_eV_per_A": 0.051}, "notes_on_the_results": {"warnings": ["SrNb₂O₆'s bare levels, and so the dipole, are those of its partly filled plane, and may be far from a real surface's. So may the line-up, where the crystals hardly bond.", "The joined cell has rearranged, moving an atom of O in SrNb₂O₆ by 2.2 Å, and another search could end elsewhere."]}, "run_times": ["structure search with the learned potential PET-MAD and D3 (336 atoms): 1,333 s on 16 vCPUs (AMD EPYC).", "r²SCAN+rVV10 potentials and edges of a bulk crystal in our DFT code, 2 runs (4 to 36 atoms): 6 to 17 s each on 16 vCPUs (AMD EPYC).", "HSE06 band edges of a bulk crystal in our DFT code (4 atoms): 26 s on 16 vCPUs (Intel Xeon).", "HSE06 band edges of a bulk crystal in our DFT code (36 atoms): 12 s on 60 vCPUs (AMD EPYC).", "r²SCAN+rVV10 relaxation of a slab in our DFT code (336 atoms): 2,334 s on 60 vCPUs (Intel Xeon).", "r²SCAN+rVV10 single point of a slab in our DFT code (336 atoms): 485 s on 60 vCPUs (Intel Xeon).", "r²SCAN+rVV10 relaxation of a slab in our DFT code, 2 runs (120 to 216 atoms): 363 to 705 s each on 16 vCPUs (AMD EPYC, Intel Xeon).", "r²SCAN+rVV10 single point of a slab in our DFT code, 2 runs (120 to 216 atoms): 143 to 173 s each on 16 vCPUs (AMD EPYC)."]}